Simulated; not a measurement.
{"formula": "MgRh6Bi4", "space_group": "P-6m2", "property": "orbital make-up of the electronic states", "method": {"name": "r²SCAN, with Löwdin's projections of the states", "program": "our DFT code", "known_error": "In our tests on 61 crystals, our DFT code and VASP agreed within 0.05 eV on a centre and 1 point on a share nine times in ten, but another choice of orbitals often changes a share by 10 to 60% of itself, and typically moves a centre by 0.1 eV, or by 0.3 for an early metal's d and 0.7 for a metal's p."}, "notes": ["Our DFT code projects the states on free atoms' orbitals, made orthogonal by Löwdin's method, and our own script averages over energy, so counts and shares are approximate.", "A shell's centre is the mean energy of the middle 80% of its filled states, over all its element's atoms, and its marks are the means around their 10% and 90% points. Its count includes its share of the bonds, so a formally empty shell has one too.", "Energies are from the Fermi level, and states are counted down to −12 eV, or −17 for Bi 6s and Bi 6p. A shell may have gaps between its marks, so its centre is a mean and needn't be a level. Weight in a distant band can pull a mark far out, and the centre too.", "Densities of states are of both spins, and are converged to about 5%, except beside narrow peaks and in dips. Those at the Fermi level are averaged over about 0.1 eV, so beside a steep edge they take in its tail.", "The rest of the states lies in shells that aren't named, such as most elements' outer s, or in no orbital, as between the atoms. Most metals' empty p shells aren't projected on, so their neighbours' counts and shares take in part of that weight.", "These states are calculated without spin–orbit coupling, which would split Bi 6p."], "structure": {"cell": {"a": 7.977, "c": 3.852}, "sites": [["Mg", "1a", 0, 0, 0], ["Rh", "3j", 0.5329, 0.4671, 0], ["Rh", "3k", 0.1934, 0.8066, 0.5], ["Bi", "1c", "1/3", "2/3", 0], ["Bi", "3k", 0.8128, 0.1872, 0.5]], "relaxed_in": "r²SCAN", "starting_structure": "a guess, made by putting other elements into a known structure and scaling its cell"}, "values": {"filled_shells": {"Rh 4d": {"electrons_per_atom": 8.5, "centre_eV": -2.24, "lower_mark_eV": -4.3, "upper_mark_eV": -0.9}, "Bi 6s": {"electrons_per_atom": 1.7, "centre_eV": -11.87, "lower_mark_eV": -12.7, "upper_mark_eV": -7.4}, "Bi 6p": {"electrons_per_atom": 3.2, "centre_eV": -4.12, "lower_mark_eV": -5.8, "upper_mark_eV": -1.5}}, "states_at_the_fermi_level_per_eV_per_atom": 0.56, "mean_states_per_eV_per_atom_in_ranges_from_the_fermi_level": {"−1.5 to 0 eV": 1.08, "−0.3 to 0 eV": 0.52, "0 to 0.3 eV": 0.51, "0 to 1.5 eV": 0.44}, "shares_at_the_fermi_level_percent": {"Rh 4d": 67, "Bi 6p": 20, "Bi 6s": 5, "the rest": 8}, "states_at_the_fermi_level_per_eV_per_atom_of_its_element": {"Rh 4d": 0.69, "Bi 6s": 0.072, "Bi 6p": 0.31}}, "ground_state": {"method": "r²SCAN", "program": "our DFT code", "energy_above_hull_meV_per_atom": 191, "magnetic_order": "none"}, "notes_on_the_results": {"notes": ["Within 1.5 eV of the Fermi level the density of states, per eV and atom and averaged over about 0.1 eV, is highest (2.59) at −1.35 eV. It stays above half of that from −1.93 to −1.12 eV, which reaches beyond those 1.5 eV. Within 1.5 eV of the Fermi level it is lowest (0.27) at +0.40 eV."]}, "run_times": {"this_property": ["Our DFT code, r²SCAN single point with density of states (11 atoms, 225 k-points, 1,700-point k-mesh for the density of states): 33 s on 16 vCPUs (AMD EPYC)."]}}